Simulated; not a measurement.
{"property": "binding of a point defect to a dislocation", "host": "W", "host_structure": "bcc", "dislocation": "1/2⟨111⟩ edge dislocation", "burgers_vector": "1/2⟨111⟩, 2.73 Å long", "line": "⟨112⟩", "glide_plane": "{110}", "defect": "Ru in place of W", "series": ["Substitutes for W, and its vacancy, at the 1/2⟨111⟩ edge dislocation in W, by defect", "Ru in place of W at the dislocations of W, by dislocation", "Substitutional Ru at the 1/2⟨111⟩ edge dislocation in bcc elements, by host"], "definition": "The defect's energy in the perfect crystal less that at its best place found at the core, each over the same cell without it, so that a positive value means attraction. The defect is defined by the atoms added and removed, and may take any shape.", "cell": "A periodic cell of 609 atoms, 7.7 Å long along the line, has two straight dislocations of opposite sign. Each lies 24 Å from the nearest other, and the cell was strained to cancel its mean normal stresses across the line, which leaves shear stresses of up to 0.2 GPa. One dislocation takes the defect.", "method": "Plane-wave PAW DFT in our DFT code, at 0 K, with no vibrations or spin–orbit coupling. Every run has a cutoff of 330 eV (the middle of its fade, and below the program's default for many elements), with our DFT code's larger frozen core for W, and Gaussian smearing of 0.25 eV. PBEsol relaxed the structures, at its own lattice. The values in r²SCAN and RPBE are single points on those, scaled to each one's own volume. Each supercell's energy follows our DFT code's search for lower electronic states, magnetic ones included. The reference is a perfect supercell of 216 atoms with the same length along the line. Forces are under 0.02 eV/Å, with the atoms over 11 Å across the line from the defect held, on a 1×1×2 k-mesh that is shifted by a quarter step. Half-shifted meshes of 2×2×8 and 3×3×8 in the two cells, run from the same moments with no new search, change PBEsol's binding by -0.01 eV, which is added to each method's value. They also decide between places within 0.08 eV.", "search": "At the core the learned potential PET-MAD made 48 relaxations, from unlike sites and from random leaps. DFT relaxed 6 structures: the lowest of those and some sites picked for their strain or bonding. The perfect crystal was searched likewise, with 1 in DFT.", "known_errors": "This kind of calculation narrowly missed its check against measurements. r²SCAN gave 9 of 13 bindings within a factor of 1.5 (median error 18%), while H in Al, N in Fe, O in Ta and Ag in Al were 36 to 70% too weak. Differences between like cases had 13 of 16 signs right, but a median error of 53%, where 50% was allowed. That covers only the hosts Al, Fe, Ni, Cu, Ag, Ta and W. In a test with embedded-atom potentials, this cell bound a vacancy 6% more strongly in W and 2% more strongly in Fe than a cell over twice as wide. In 5 DFT repeats, a line at least half as long again changed the binding by 0.015 eV (3%) on average. In 11 random cases, a search twice as wide and from another seed changed none by over 0.03 eV (3%). On nine bindings in Al, Cu, Mo and W, eight of them in smaller cells, r²SCAN in VASP differed by 0.012 eV (2%) on average, and by at most 0.035 eV (9%). On 27 in Al, Nb and Ta it differed by 0.029 eV (4%) on average, and most for Fe, whose moments differed too: by 0.12 eV (14%) in Ta, and by 0.23 eV in Nb, where our DFT code found no binding. In 58 tests of r²SCAN, PBEsol and RPBE on small cells, these settings gave forces within 0.5% of those at 600 eV with the default cores.", "binding_energy_eV": {"PBEsol": 1.25, "r²SCAN": 1.35, "RPBE": 1.21}, "agreement": "All find attraction. They span 0.14 eV, or 11% of their mean size.", "by_place": {"about": "PBEsol's binding at each unlike place that it relaxed, on the relaxations' mesh, plus the finer meshes' change of the best place's binding. So the other rows can be 0.1 eV off.", "columns": ["x from the core's middle (Å)", "y", "the clean site's volume (% over the crystal's)", "nearest atoms", "binding (eV)"], "rows": [[-0.2, -0.7, -2.8, "12 W at 2.47–3.03 Å", 1.25], [0.7, -0.7, -3.0, "12 W at 2.46–3.04 Å", 1.21], [-1.0, -0.7, -2.9, "12 W at 2.46–3.05 Å", 1.16], [0.3, 1.8, 16.7, "10 W at 2.62–3.25 Å", 0.57], [-0.2, -2.9, -5.0, "14 W at 2.61–3.13 Å", 0.35], [-4.7, -14.0, -0.1, "14 W at 2.73–3.14 Å", -0.01, "between the dislocations"]]}, "structures_in_PBEsol": {"about": "Of the main states. Atoms are given in Å from the guest, with z along the line, and at the core y normal to {110}. The crystal's nearest neighbours are 2.73 Å apart. A Löwdin charge depends on its basis, and suits only a comparison of the two places.", "clean_core": {"atoms_unlike_the_crystal's_by_common_neighbour_analysis_in_7.73_ang_of_line": {"other": 12}}, "at_the_core": {"ang_from_the_core's_middle": 0.7, "side": "the extra half-plane's (compressed)", "clean_site's_Voronoi_volume_percent_over_the_crystal's": -2.8, "nearest_atoms": "12 W at 2.47–3.03 Å", "ang_off_its_site": 0.09, "host_atoms_that_moved_over_0.3_bonds": 0, "Lowdin_charge_e": 0.15, "moment_added_to_the_cell_muB": 0.0, "atoms": ["Ru 0.00 0.00 0.00", "W 2.46 0.20 0.09", "W -2.46 0.22 -0.08", "W -0.87 -2.14 1.28", "W 0.87 -2.15 -1.28", "W -0.82 0.09 -2.63", "W 0.81 0.08 2.63", "W 0.65 2.40 1.29", "W -0.71 2.40 -1.28", "W 1.65 0.12 -2.47", "W -1.65 0.13 2.48", "W -1.74 -2.11 -1.30", "W 1.73 -2.12 1.30", "W 2.75 2.51 -1.24", "W -2.78 2.52 1.25"]}, "in_the_perfect_crystal": {"nearest_atoms": "14 W at 2.74–3.13 Å", "ang_off_its_site": 0.0, "host_atoms_that_moved_over_0.3_bonds": 0, "Lowdin_charge_e": 0.19, "moment_added_to_the_cell_muB": 0.0, "atoms": ["Ru 0.00 0.00 0.00", "W 0.91 -2.24 -1.29", "W 2.74 0.00 0.00", "W -0.91 2.24 1.29", "W -2.74 0.00 0.00", "W -0.91 -2.24 1.29", "W 0.91 0.00 2.59", "W 0.91 2.24 -1.30", "W -0.91 0.00 -2.59", "W -1.81 0.00 2.55", "W 1.81 0.00 -2.55", "W 1.80 -2.21 1.28", "W -1.81 -2.21 -1.28", "W 1.80 2.21 1.28", "W -1.81 2.21 -1.28"]}}, "run_times": ["PBEsol relaxation of the host alone in the dipole's cell, with a search for lower electronic states, in our DFT code (609 atoms): 160 s on one H200.", "a search of a defect's sites and shapes, with the learned potential PET-MAD, 2 runs (216 to 609 atoms): 84 to 237 s each on 16 vCPUs (AMD EPYC).", "PBEsol relaxation of the defect in the dipole's cell, with a search for lower electronic states, in our DFT code, 5 runs (609 atoms): 134 to 158 s each on one H200.", "PBEsol relaxation of the defect in the dipole's cell, with a search for lower electronic states, in our DFT code (609 atoms): 130 s on one H100.", "PBEsol single point of the host alone in the dipole's cell, on a finer mesh, in our DFT code (609 atoms): 91 s on one H200.", "PBEsol single point of the defect in the dipole's cell, on a finer mesh, in our DFT code, 2 runs (609 atoms): 87 to 90 s each on one H200.", "r²SCAN single point of the defect in the dipole's cell, with a search for lower electronic states, in our DFT code (609 atoms): 202 s on one H200.", "r²SCAN single point of the host alone in the dipole's cell, with a search for lower electronic states, in our DFT code (609 atoms): 192 s on one H200.", "RPBE single point of the defect in the dipole's cell, with a search for lower electronic states, in our DFT code (609 atoms): 113 s on one H200.", "RPBE single point of the host alone in the dipole's cell, with a search for lower electronic states, in our DFT code (609 atoms): 109 s on one H200.", "PBEsol relaxation of the host alone in the perfect supercell, with a search for lower electronic states, in our DFT code (216 atoms): 879 s on 8 vCPUs (AMD EPYC).", "PBEsol relaxation of the defect in the perfect supercell, with a search for lower electronic states, in our DFT code (216 atoms): 1,125 s on 8 vCPUs (Intel Xeon).", "PBEsol single point of the host alone in the perfect supercell, on a finer mesh, in our DFT code (216 atoms): 26 s on one H200.", "PBEsol single point of the defect in the perfect supercell, on a finer mesh, in our DFT code (216 atoms): 27 s on one H200.", "r²SCAN single point of the defect in the perfect supercell, with a search for lower electronic states, in our DFT code (216 atoms): 2,480 s on 8 vCPUs (Intel Xeon).", "r²SCAN single point of the host alone in the perfect supercell, with a search for lower electronic states, in our DFT code (216 atoms): 1,447 s on 8 vCPUs (AMD EPYC).", "RPBE single point of the defect in the perfect supercell, with a search for lower electronic states, in our DFT code (216 atoms): 1,285 s on 8 vCPUs (Intel Xeon).", "RPBE single point of the host alone in the perfect supercell, with a search for lower electronic states, in our DFT code (216 atoms): 934 s on 8 vCPUs (AMD EPYC)."]}